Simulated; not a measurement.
{"film": "amorphous Ga–Zn oxide (Ga:Zn = 1:2)", "defect": "one added F", "series": "Added F atoms in amorphous Ga–Zn oxide (Ga:Zn = 1:2), from site to site", "method": "Plane-wave PAW DFT in our DFT code, at the one k-point (¼, ¼, ¼) and at the film's own fixed lattice. r²SCAN found the structures, with the middle of a smooth cutoff at 330 eV in the searches and then at 540 eV. HSE06, DD-PBE0 and HISS are single points at those structures, at 510 eV. DD-PBE0 has 1/ε∞ = 0.302 of exact exchange, by the film's calculated ε∞, and HISS is a double range-separated hybrid. An even number of electrons was relaxed without spin, and then tested for a lower magnetic state in r²SCAN, but not in the hybrids. \"HSE06, relaxed\" is no single point, but has each structure converged again in HSE06. At each charge DFT relaxed starting structures about the site. Where a first round of those gave a form of the wanted sort, with an even number of electrons, a learned potential proposed more. The lowest form of that sort was taken, which needn't be the lowest in the cell. Where hops were searched, it then settled, step by step, into any lower minimum that it reaches with its charge kept, either over less than 0.2 eV or, if that minimum is no hop away, by a way no higher than its lowest hop. The film wasn't annealed about it. Only the ion F⁻ was searched, between the film's atoms or in the place of an O that it pushes out. The first starts lay within about 3.5 Å of the chosen O, and were followed wherever they relaxed to. A hop moves the defect by over 1.5 Å, or changes which anions are bonded to each other. It keeps its charge all the way, and in r²SCAN has a barrier back of at least 0.15 eV. Ways on which the charge leaves for a band weren't aimed at, and don't count. A move of under 2.5 Å counts only if the ion both loses a metal and gains one. Changing places with an O was hardly searched. A hop may only cross the void that it's in, and leaving that can take several times as much, so the lowest doesn't show how mobile it is. A hop's barrier is r²SCAN's highest saddle over the start, with no zero-point energy or correction for images. Where it has several, those within 0.1 eV of that one were tested too, and some lower ones, as where its prefactor is large. Its rate adds the waiting time over any of them that lengthens the wait by a quarter or more in some method. An untested one may still be the slowest. A rate is along that one way, and counts no time in any minimum but the start. A hop's end may fall further. A single hop may be undone, so these aren't the activation energies of diffusion. Climbing-image nudged elastic bands (NEBs) ran towards the likeliest neighbouring minima. A saddle was sought at each hump, and any that converged was relaxed down both sides, until saddles, or NEBs with no hump, joined the two ends, or a few rounds had run. The lowest hops found are given, with each sort of end in turn. Rates are from harmonic transition-state theory with quantum modes and no thermal expansion, times Skodje and Truhlar's tunnelling factor for a parabolic barrier. A prefactor is one saddle's rate divided by exp(−barrier/kT), so it includes the zero-point energy, which the barrier leaves out. Every method's rate has r²SCAN's prefactor, in which any other mode within 15 cm⁻¹ of zero counts as 15. The modes are the whole cell's, at the lower cutoff. Structures and charges are r²SCAN's. A way that was still unjoined after a few rounds of NEBs was dropped, unless those put it under every joined hop, in which case more were run. In, Ga and Zn count as bonded to O, F or N within 2.65, 2.35 and 2.5 Å, and to Cl within 0.35 more. Two anions are bonded within 2.1 Å, or 2.3 with Cl. A metal's count of O leaves out an added O₂. Its bond to O is broken or made if it passes that length by 0.15 Å on both sides.", "film's_making": "The film is modelled by 7 cubic, periodic and stoichiometric cells of 156 atoms, with no surface and no hydrogen of their own. A learned potential cooled each from a melt, at 30 K/ps from 1,900 to 700 K, at no pressure. Most compositions were cooled more slowly, but those like this one then tend to crystallise. 1 more of this film's cells was dropped for beginning to crystallise. r²SCAN relaxed the cells to zero pressure, though a cube keeps a shear stress of about 1 GPa, and aged them: it put a vacancy (neutral, and +2) or a proton at each O, or a hydride beside each metal atom, relaxed, undid that and relaxed again, and kept any form that was over 0.04 eV lower with no O–O or metal–metal bond. A wider search can still find lower ones. A sputtered or ALD film isn't made so, and its structure may differ.", "known_errors": "At 14 sites of seven such defects in two compositions, r²SCAN's search was repeated with about twice the starts and paths. Two, of F and Cl in an O's place, found lower starts and hadn't ended. Of the others' 14 lowest barriers, eight stayed within 0.05 eV, and six fell, by 3 to 23%, so a lower hop is often missed. Converged again in cells four times as large, in r²SCAN at the lower cutoff, 13 barriers moved by 0.06 eV (root mean square; 4% of their mean), and one of them by about 20%. Another, which moves 26 atoms, didn't converge there. At the same structures, 94 r²SCAN barriers, none of them O₂'s, differed in VASP by 0.05 eV (root mean square; 4% of their mean), and the oxide ion's by 9%. Against the RPA at the same structures, 131 barriers of F, Cl, N₂ and the oxide ion differed by 8% in r²SCAN, 4% in HSE06, 5% in DD-PBE0 and 14% in HISS (root mean squares, over their mean of 1.3 eV). These defects' prefactors weren't tested, and nor was the harmonic approximation.", "lab_check": "We know of no measured barrier or rate that is surely this defect's, so these values are unchecked.", "cell": {"atoms": "Ga24 Zn48 O84", "side_Å": 12.62, "film's_density_g/cm³": 5.14}, "site": "cell 7, site 107, an O that was chosen at random, apart from its cell's others", "charges": [{"charge": "−1", "start": {"it_is": "a fluoride ion", "its_anions": [{"atom": "F", "its_metals_(and_how_many_O_each_has)": "Zn at 2.00 Å (3 O), Zn at 2.15 Å (4 O), Zn at 2.24 Å (4 O)", "Bader_charge_e": -0.8}]}, "search": "21 relaxations at neighbouring places, 19 NEBs and 19 saddles, some of which may be the same", "hops": [{"hop": "F moves to another place", "its_move_Å": 3.61, "its_metals": {"kept": "Zn", "lost": "Zn2", "gained": "GaZn"}, "saddles_on_the_way": 1, "film's_change": {"furthest_move": "F by 3.61 Å", "move_over_0.5_Å": "1 F and 1 Zn", "bonds_made": "1 Ga–O and 1 Zn–O"}, "saddle": {"its_unstable_mode_moves_most": "F", "its_anions": [{"atom": "F", "its_metals_(and_how_many_O_each_has)": "Zn at 1.99 Å (4 O)", "Bader_charge_e": -0.81}], "atoms_within_3.5_Å_of_the_moving_F_xyz": "F 0.00 0.00 0.00; Zn -1.38 1.24 0.73; Ga -1.67 -0.80 -1.47; O -0.40 -2.19 -1.44; O -2.39 0.77 -0.87; O -0.41 0.77 2.64; Zn 1.26 2.48 -0.34; O -0.63 2.83 -0.16; Ga 1.17 -1.65 -2.25; Ga 1.48 0.90 2.61; O 0.55 -0.16 -3.15; O 2.67 -1.20 -1.36; Zn -0.32 -3.20 0.21; O -0.21 -2.61 2.03; O 2.15 2.18 1.43; Zn -1.69 2.29 -1.89; Zn -0.75 -1.13 3.16; O 2.75 -0.33 2.14", "imaginary_wavenumber_cm⁻¹": 113}, "end": {"it_is": "a fluoride ion", "its_anions": [{"atom": "F", "its_metals_(and_how_many_O_each_has)": "Ga at 2.08 Å (4 O), Zn at 2.14 Å (4 O), Zn at 2.21 Å (4 O)", "Bader_charge_e": -0.8}]}, "end_over_the_start_eV": {"r²SCAN": 0.73, "HSE06": 0.77, "DD-PBE0": 0.77, "HISS": 0.79, "HSE06, relaxed": 0.77}, "barrier_eV": {"r²SCAN": 1.12, "HSE06": 1.19, "DD-PBE0": 1.22, "HISS": 1.3, "HSE06, relaxed": 1.19}, "barrier's_range_across_methods": {"eV": 0.18, "percent_of_their_mean": 15}, "zero-point_change_eV": -0.03, "rates": {"100 °C": {"prefactor_THz": 60.0, "log10_of_the_rate_per_second": {"r²SCAN": -1.4, "HSE06": -2.3, "DD-PBE0": -2.8, "HISS": -3.8, "HSE06, relaxed": -2.3}, "range_in_decades": 2.4}, "250 °C": {"prefactor_THz": 56.0, "log10_of_the_rate_per_second": {"r²SCAN": 2.9, "HSE06": 2.3, "DD-PBE0": 1.9, "HISS": 1.2, "HSE06, relaxed": 2.3}, "range_in_decades": 1.7}, "400 °C": {"prefactor_THz": 54.0, "log10_of_the_rate_per_second": {"r²SCAN": 5.3, "HSE06": 4.8, "DD-PBE0": 4.6, "HISS": 4.0, "HSE06, relaxed": 4.8}, "range_in_decades": 1.3}}}, {"hop": "F moves to another place", "its_move_Å": 3.5, "its_metals": {"kept": "Zn", "lost": "Zn2", "gained": "Ga"}, "saddles_on_the_way": 1, "film's_change": {"furthest_move": "F by 3.50 Å", "move_over_0.5_Å": "1 F, 1 O and 1 Zn"}, "saddle": {"its_unstable_mode_moves_most": "F", "its_anions": [{"atom": "F", "its_metals_(and_how_many_O_each_has)": "Zn at 1.87 Å (3 O)", "Bader_charge_e": -0.79}], "atoms_within_3.5_Å_of_the_moving_F_xyz": "F 0.00 0.00 0.00; Zn -0.95 1.40 -0.81; O 1.38 -1.49 -1.68; Ga 0.90 -2.49 -0.16; O -0.04 1.12 -2.52; O 1.38 -1.88 1.50; O -1.64 0.68 2.16; Ga 0.17 -0.64 -2.77; O -2.75 0.52 -0.76; Zn 2.79 -0.13 -1.18; O 3.00 0.49 0.62; Ga -3.07 0.44 1.03; O -1.49 -1.50 -2.73"}, "end": {"it_is": "a fluoride ion", "its_anions": [{"atom": "F", "its_metals_(and_how_many_O_each_has)": "Ga at 2.07 Å (4 O), Zn at 2.09 Å (3 O)", "Bader_charge_e": -0.81}]}, "end_over_the_start_eV": {"r²SCAN": 1.0, "HSE06": 1.03, "DD-PBE0": 1.08, "HISS": 1.19, "HSE06, relaxed": 1.03}, "barrier_eV": {"r²SCAN": 1.22, "HSE06": 1.22, "DD-PBE0": 1.24, "HISS": 1.25, "HSE06, relaxed": 1.22}, "barrier's_range_across_methods": {"eV": 0.03, "percent_of_their_mean": 3}, "notes": ["It has no rates, as the start or the saddle has another imaginary mode, or the saddle none."]}], "barriers_of_the_other_hops_that_were_found,_in_r²SCAN_at_the_lower_cutoff_eV": [1.53, 1.95, 2.12]}], "note_on_the_runs": "A run of rough relaxations has up to four, with the time of all and the steps of the longest.", "run_times": ["rough r²SCAN relaxations of a search, in our DFT code, 6 runs (157 atoms): 202 to 963 s each on 4 vCPUs (AMD EPYC, Intel Xeon).", "rough r²SCAN bands, with their saddles and descents, in our DFT code, 19 runs (157 atoms): 450 to 5,805 s each on 4 vCPUs (AMD EPYC, Intel Xeon).", "r²SCAN saddle search and single point, in our DFT code, 2 runs (157 atoms): 327 to 334 s each on 8 vCPUs (AMD EPYC).", "single points in HSE06, DD-PBE0, HISS, with the search for lower states, in our DFT code, 4 runs (157 atoms): 41 to 50 s each on one H100.", "HSE06 saddle search and single point, in our DFT code, 2 runs (157 atoms): 24 s each on one H100.", "r²SCAN relaxation and single point, in our DFT code, 2 runs (157 atoms): 167 to 266 s each on 8 vCPUs (AMD EPYC).", "HSE06 relaxation and single point, in our DFT code, 2 runs (157 atoms): 21 to 27 s each on one H100.", "the whole cell's rough r²SCAN force constants, by finite differences, in our DFT code, 3 runs (157 atoms): 186 to 230 s each on one H100."]}